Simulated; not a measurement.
{"series": "Adsorption of Hf(NEtMe)4 on NHx-ended nitrides", "what_changes": "the nitride", "about": "These values are gathered from the members' own records, and the series may have further members that aren't given here. A pair of members is compared in the methods that have both. The methods disagree on it if two put it in opposite orders, each by more than any stated margin, and it's otherwise too close to tell if one is within that margin. Signs are counted likewise. A percentage is null where the mean size is within the margin. Agreement between methods doesn't show that they're right.", "quantities": [{"quantity": "adsorption energy, in eV", "methods_and_checks": ["Plane-wave PAW DFT, with one adsorbate in a periodic slab's cell. A learned potential proposed the poses, r²SCAN+rVV10 relaxed the best, and the other functionals took its lowest structure, which they relaxed again on metals and left as it was elsewhere, so another form may be lower in them. Each value is for the lowest structure found in which the adsorbate stays whole, counted from the clean slab and the free adsorbate, and is negative for binding. A member that reacted in every start, or in effect in its lowest structure, is missing. Reactions weren't searched for and no barrier was calculated, so a member with no remark on a lower product may be only metastable too. Members can also differ in their cell, as each one's coverage shows, and unlike surfaces in their slab's thickness and in how fully they're ended."], "members": [{"member": "β-Si₃N₄(0001) with 6.0 NH₂ and 6.0 NH per nm²", "note": "0.7 per nm²; hydrogen-bonded; its class is unchecked against measurements", "r²SCAN+rVV10": -0.9, "rev-vdW-DF2": -0.73, "RPBE-D3": -0.94, "HSE06-D3": -0.95, "ωB97M-V": -0.98}, {"member": "TiN(111), with a full layer of NH in the places of the next N", "note": "0.7 per nm²; no bond to the surface; its class is unchecked against measurements", "r²SCAN+rVV10": -0.97, "rev-vdW-DF2": -0.82, "vdW-DF2": -0.87}, {"member": "GaN(0001), with NH₂ on three in four of the top Ga atoms and NH₃ on the rest", "note": "1.0 per nm²; no bond to the surface; without the slab its periodic images attract it by 0.09 eV in r²SCAN+rVV10; its class is unchecked against measurements", "r²SCAN+rVV10": -0.93, "rev-vdW-DF2": -0.79, "RPBE-D3": -0.9, "HSE06-D3": -0.98, "ωB97M-V": -1.03}], "agreement": {"margin": 0.05, "all methods": {"on_each_member's_sign": {"agree": 3, "disagree": 0}, "on_each_pair's_order": {"agree": 1, "disagree": 0, "too_close_to_tell": 2}}, "rev-vdW-DF2 against r²SCAN+rVV10": {"on_each_member's_sign": {"agree": 3, "disagree": 0}, "on_each_pair's_order": {"agree": 1, "disagree": 0, "too_close_to_tell": 2}, "mean_difference": 0.153, "mean_absolute_difference_as_percent_of_the_mean_size": 16.4, "mean_absolute_difference_in_changes_between_members_as_percent_of_their_mean_size": null}, "RPBE-D3 against r²SCAN+rVV10": {"on_each_member's_sign": {"agree": 2, "disagree": 0}, "on_each_pair's_order": {"agree": 0, "disagree": 0, "too_close_to_tell": 1}, "mean_difference": -0.005, "mean_absolute_difference_as_percent_of_the_mean_size": 3.8, "mean_absolute_difference_in_changes_between_members_as_percent_of_their_mean_size": null}, "HSE06-D3 against r²SCAN+rVV10": {"on_each_member's_sign": {"agree": 2, "disagree": 0}, "on_each_pair's_order": {"agree": 0, "disagree": 0, "too_close_to_tell": 1}, "mean_difference": -0.05, "mean_absolute_difference_as_percent_of_the_mean_size": 5.5, "mean_absolute_difference_in_changes_between_members_as_percent_of_their_mean_size": null}, "ωB97M-V against r²SCAN+rVV10": {"on_each_member's_sign": {"agree": 2, "disagree": 0}, "on_each_pair's_order": {"agree": 0, "disagree": 0, "too_close_to_tell": 1}, "mean_difference": -0.09, "mean_absolute_difference_as_percent_of_the_mean_size": 9.8, "mean_absolute_difference_in_changes_between_members_as_percent_of_their_mean_size": null}}}]}